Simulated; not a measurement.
{"series": "Paramagnetic defects on a site of N in wurtzite GaN, at the charge +1", "what_changes": "what is there (a small v is a vacancy)", "about": "These values are gathered from the members' own records, and the series may have further members that aren't given here. A pair of members is compared in the methods that have both. The methods disagree on it if two put it in opposite orders, each by more than any stated margin, and it's otherwise too close to tell if one is within that margin. Signs are counted likewise. A percentage is null where the mean size is within the margin. Agreement between methods doesn't show that they're right.", "quantities": [{"quantity": "the principal hyperfine coupling of ⁶⁹Ga, for the shell and along the axis where it's largest in HSE06, in MHz", "methods_and_checks": ["These are calculated by DFT in VASP, in HSE06, a dielectric-dependent PBE0, r²SCAN and PBEsol, all at HSE06's static structure, with no spin–orbit coupling. Even in the hybrids, a small isotropic part can be off by tens of per cent or more for that reason, as each record's tests on radicals show. Each cell has one k-point. For the same spin density a coupling goes as 1/S. Against measured couplings, HSE06's median error in size was 7% for nuclei other than transition-metal guests' own, which passed our check, and 39% for those, which missed it: d³ and d⁵ ions were too small, and the d⁷ and d⁸ ions of Co, Ni and Cu too large."], "members": [{"member": "As_N, S = 1/2", "note": "In PBEsol this coupling differs between the one k-point and a mesh by 12% of the larger.", "HSE06": -144.0, "DD-PBE0": -131.0, "PBEsol": -59.7}, {"member": "F_N, S = 1/2", "note": "never the lowest charge", "HSE06": 1953.0, "DD-PBE0": 1890.0, "r²SCAN": 2033.0, "PBEsol": 1625.0}, {"member": "Ga_N, S = 3/2", "HSE06": 166.0, "DD-PBE0": 163.0, "r²SCAN": 157.0, "PBEsol": 164.0}, {"member": "Ge_N, S = 1", "HSE06": 73.9, "DD-PBE0": 72.8, "PBEsol": 83.6}, {"member": "P_N, S = 1/2", "note": "In PBEsol this coupling differs between the one k-point and a mesh by 12% of the larger.", "HSE06": -159.0, "DD-PBE0": -138.0, "r²SCAN": -100.0, "PBEsol": -55.8}, {"member": "Sb_N, S = 1/2", "note": "averaged over more symmetry than its spin has in this cell", "HSE06": -109.0, "DD-PBE0": -102.0, "PBEsol": -52.6}]}, {"quantity": "the principal hyperfine coupling of ¹⁴N, for the shell and along the axis where it's largest in HSE06, in MHz", "methods_and_checks": ["These are calculated by DFT in VASP, in HSE06, a dielectric-dependent PBE0, r²SCAN and PBEsol, all at HSE06's static structure, with no spin–orbit coupling. Even in the hybrids, a small isotropic part can be off by tens of per cent or more for that reason, as each record's tests on radicals show. Each cell has one k-point. For the same spin density a coupling goes as 1/S. Against measured couplings, HSE06's median error in size was 7% for nuclei other than transition-metal guests' own, which passed our check, and 39% for those, which missed it: d³ and d⁵ ions were too small, and the d⁷ and d⁸ ions of Co, Ni and Cu too large."], "members": [{"member": "As_N, S = 1/2", "HSE06": 19.1, "DD-PBE0": 18.0, "r²SCAN": 19.5, "PBEsol": 13.6}, {"member": "F_N, S = 1/2", "note": "never the lowest charge", "HSE06": 38.1, "DD-PBE0": 37.4, "r²SCAN": 40.5, "PBEsol": 33.6}, {"member": "Ga_N, S = 3/2", "HSE06": 8.4, "DD-PBE0": 8.29, "r²SCAN": 9.27, "PBEsol": 7.85}, {"member": "Ge_N, S = 1", "HSE06": 10.8, "DD-PBE0": 10.5, "r²SCAN": 12.0, "PBEsol": 9.66}, {"member": "P_N, S = 1/2", "HSE06": 17.2, "DD-PBE0": 15.6, "r²SCAN": 15.5, "PBEsol": 10.5}, {"member": "Sb_N, S = 1/2", "note": "averaged over more symmetry than its spin has in this cell", "HSE06": 18.5, "DD-PBE0": 17.8, "r²SCAN": 20.2, "PBEsol": 15.1}], "agreement": {"margin": 1.0, "all methods": {"on_each_member's_sign": {"agree": 6, "disagree": 0}, "on_each_pair's_order": {"agree": 13, "disagree": 0, "too_close_to_tell": 2}}, "DD-PBE0 against HSE06": {"on_each_member's_sign": {"agree": 6, "disagree": 0}, "on_each_pair's_order": {"agree": 14, "disagree": 0, "too_close_to_tell": 1}, "mean_difference": -0.752, "mean_absolute_difference_as_percent_of_the_mean_size": 4.0, "mean_absolute_difference_in_changes_between_members_as_percent_of_their_mean_size": 5.6}, "r²SCAN against HSE06": {"on_each_member's_sign": {"agree": 6, "disagree": 0}, "on_each_pair's_order": {"agree": 14, "disagree": 0, "too_close_to_tell": 1}, "mean_difference": 0.812, "mean_absolute_difference_as_percent_of_the_mean_size": 7.4, "mean_absolute_difference_in_changes_between_members_as_percent_of_their_mean_size": 14.2}, "PBEsol against HSE06": {"on_each_member's_sign": {"agree": 6, "disagree": 0}, "on_each_pair's_order": {"agree": 13, "disagree": 0, "too_close_to_tell": 2}, "mean_difference": -3.63, "mean_absolute_difference_as_percent_of_the_mean_size": 19.4, "mean_absolute_difference_in_changes_between_members_as_percent_of_their_mean_size": 25.7}}}]}